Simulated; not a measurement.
{"formula": "Ca2GeB2O7", "space_group": "P-42_1m", "property": "effective masses", "method": {"name": "r²SCAN without spin–orbit coupling or phonons, as the bare bands' conductivity masses, averaged over each edge's carriers at 300 K", "program": "The DFT code and BoltzTraP2 26.3.1", "known_error": "We have no test on bands as narrow as its holes', whose masses depend strongly on the functional, and whose real carriers often hop as small polarons, while in our tests the electrons' masses of 12 semiconductors were 8% off HSE06's."}, "notes": ["A carrier's mass is the harmonic mean over directions.", "The distance to the next band is the least at one k-point, among the states within 0.1 eV of the edge.", "The remaining notes are on the crystal's structure and ground state.", "The gap in r²SCAN is typically 20 to 30% too narrow, by our tests."], "values": {"electron_mass_mₑ": 0.6, "electron_masses_by_direction_mₑ": {"in the ab plane": 0.5, "along c": 0.97}, "electron_density_of_states_mass_mₑ": 0.61, "effective_density_of_conduction_states_at_300_K_per_cm3": 1.2e+19, "conduction_bottom_at": "Γ", "distance_to_the_next_conduction_band_eV": 1.56, "hole_mass_mₑ": 8.1, "hole_masses_by_direction_mₑ": {"in the ab plane": 8.4, "along c": 7.6}, "hole_density_of_states_mass_mₑ": 18, "effective_density_of_valence_states_at_300_K_per_cm3": 1.9e+21, "valence_top_at": "Z", "distance_to_the_next_valence_band_eV": 0.0}, "structure": {"cell": {"a": 7.247, "c": 4.814}, "sites": [["Ca", "4e", 0.1595, 0.6595, 0.4907], ["Ge", "2a", 0, 0, 0], ["B", "4e", 0.3687, 0.8687, 0.0459], ["O", "2c", 0, 0.5, 0.838], ["O", "4e", 0.355, 0.855, 0.76], ["O", "8f", 0.0792, 0.1851, 0.7978]], "relaxed_in": "r²SCAN", "starting_structure": "a guess, made by putting other elements into another crystal's structure, and relaxing or resizing it with learned potentials"}, "ground_state": {"method": "r²SCAN", "program": "dft", "energy_above_hull_meV_per_atom": 0, "magnetic_order": "none"}, "run_times": {"this_property": ["r²SCAN single point with band energies, 5 runs (24 atoms, 48 k-points): from 11 s (bands at 33 k-points) to 35 s (bands at 320 k-points) on 16 vCPUs (AMD EPYC), summing to 1.8 min.", "r²SCAN single point with band energies (24 atoms, 48 k-points, bands at 7 k-points): 18 s on 4 vCPUs (AMD EPYC).", "BoltzTraP2, band interpolation and Boltzmann transport (24 atoms, 9 bands, 329 irreducible k-points): 9 s on 4 vCPUs (Intel Xeon).", "Together these used 30 vCPU-minutes."]}}